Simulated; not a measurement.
{"formula": "Mn2Ga2Si", "space_group": "P-3m1", "property": "Bader charges", "method": {"name": "r²SCAN, with Bader's analysis of the density", "program": "our DFT code", "known_error": "In our tests on over 100 crystals, our DFT code's and VASP's mean charges of an element differed by 0.01 e in the median, and by about 0.3 e at most, in perchlorates, where our DFT code's match a calculation with all the electrons."}, "notes": ["A Bader charge is not an oxidation state: in a salt it's usually smaller, and in an alloy it also counts how the atoms share the space.", "Our own script averages the atoms' charges, and gives any maximum of the density on a bond between two like atoms of a non-metal or metalloid to those atoms.", "Electrons between the atoms, as in an electride, count as an atom's unless the density has a maximum there.", "The remaining notes are on the crystal's structure and ground state.", "r²SCAN can give a metal moments that are too large, or that the real one lacks, and can choose the wrong order."], "caution": "The crystal's structure or ground state is in some doubt; see the notes after the results.", "values": {"mean_charges_e": {"Mn": 0.15, "Ga": 0.01, "Si": -0.31}, "mean_basin_volumes_Å3": {"Mn": 11.8, "Ga": 16.2, "Si": 16.1}}, "structure": {"cell": {"a": 4.054, "c": 5.07}, "sites": [["Mn", "2d", "1/3", "2/3", 0.1148], ["Ga", "2d", "1/3", "2/3", 0.6197], ["Si", "1a", 0, 0, 0]], "relaxed_in": "r²SCAN", "starting_structure": "a guess, made by putting other elements into a known structure and scaling its cell"}, "ground_state": {"method": "r²SCAN", "program": "our DFT code", "energy_above_hull_meV_per_atom": 112, "magnetic_order": "ferromagnetic", "kind_of_order_is_decided_in_this_method": false}, "notes_on_the_results": {"notes": ["The remaining notes are on the crystal's structure and ground state.", "The magnetic order is undecided, since the lowest states are too close to rank with confidence."]}, "run_times": {"this_property": ["Our DFT code, r²SCAN single point with Bader charges (5 atoms, 1,152 k-points, spin-polarised): 44 s on 4 vCPUs (Intel Xeon)."]}}